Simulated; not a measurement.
{"series": "Ru clusters on bare Si(100), with buckled dimers (p(2×2))", "what_changes": "the number of atoms", "about": "These values are gathered from the members' own records, and the series may have further members that aren't given here. A pair of members is compared in the methods that have both. The methods disagree on it if two put it in opposite orders, each by more than any stated margin, and it's otherwise too close to tell if one is within that margin. Signs are counted likewise. A percentage is null where the mean size is within the margin. Agreement between methods doesn't show that they're right.", "quantities": [{"quantity": "energy per atom over the bulk metal, in eV", "methods_and_checks": ["Slab DFT in our DFT code, on the lowest flat and heaped clusters that a search with learned potentials and DFT found. Each semilocal method relaxed those, and any hybrid's or VASP's values are single points. A positive binding is a gain. One that breaks or much stretches a bond of the slab counts as reacted, and is used only where no other was found, or where most clusters react. A cluster is heaped if an atom sits on top of others, or stands over 1.2 Å above one and clearly further from the slab, so an upright one counts. Any other is called flat, and can be tilted, puckered or even three-dimensional. Either may be a saddle. This method missed our own marks against measurements. In r²SCAN+rVV10, dimers' binding on metals had a median error of 47% (0.09 eV; always guessing the measured median gives 34%), too strong in 6 of 14, with the right sign in 10 of 11 changes over 0.1 eV. Lone atoms' binding, nearly all on metals, had a median error of 26% (0.53 eV; always guessing the measured median gives 15%), too strong in 21 of 26, with the right sign in 48 of 62 changes over 0.1 eV. Whether the flat cluster of six is the lower gave the observed wetting in 50 of 59 pairs, and wrongly said 'wets' in 9 and 'does not wet' in 0, while guessing that metals alone are wetted gets 50. No nitride, silica or passivated face was among these. The search can miss a form's lowest cluster, and the slab, its mesh or a sheet's cell can be too small. A search of twice the effort from another seed, on 25 random pairs whose surface mostly stays intact, ended over 0.1 eV lower for 8 of 129 structures and as much higher for 1 (by at most 1.2 eV, or 11% of that one's binding against free atoms). It found 6 forms that the first hadn't, and missed 3. With a denser mesh (and a metal one layer thicker) or a wider sheet, the binding per atom of 12 clusters of four against free atoms moved by at most 0.09 eV (2%). Heaped less flat moved by at most 0.11 eV (10% of its mean size), but for one case whose new search missed the lowest heap, by 2.0 eV."], "members": [{"member": "2 atoms", "note": "The cluster that the energies use lies wholly beneath the slab's top layer, so they say nothing of how the metal binds to this surface or wets it. The surface reacts, and a lower structure may well have been missed.", "r²SCAN+rVV10": -0.03, "PBEsol": -0.25, "rev-vdW-DF2": 0.16}, {"member": "3 atoms", "note": "The cluster that the energies use lies wholly beneath the slab's top layer, so they say nothing of how the metal binds to this surface or wets it. The surface reacts, and a lower structure may well have been missed.", "r²SCAN+rVV10": 0.04, "PBEsol": -0.23, "rev-vdW-DF2": 0.2}], "agreement": {"margin": 0.04, "all methods": {"on_each_member's_sign": {"agree": 0, "disagree": 2}, "on_each_pair's_order": {"agree": 0, "disagree": 0, "too_close_to_tell": 1}}, "PBEsol against r²SCAN+rVV10": {"on_each_member's_sign": {"agree": 0, "disagree": 0, "too_close_to_tell": 2}, "on_each_pair's_order": {"agree": 0, "disagree": 0, "too_close_to_tell": 1}, "mean_difference": -0.245, "mean_absolute_difference_as_percent_of_the_mean_size": null, "mean_absolute_difference_in_changes_between_members_as_percent_of_their_mean_size": 71.4}, "rev-vdW-DF2 against r²SCAN+rVV10": {"on_each_member's_sign": {"agree": 0, "disagree": 0, "too_close_to_tell": 2}, "on_each_pair's_order": {"agree": 0, "disagree": 0, "too_close_to_tell": 1}, "mean_difference": 0.175, "mean_absolute_difference_as_percent_of_the_mean_size": null, "mean_absolute_difference_in_changes_between_members_as_percent_of_their_mean_size": 42.9}}}]}